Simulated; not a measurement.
{"reaction": "PtF6 + BH3 → PtHF5 + BH2F", "what": "Exchange of ligands in the gas: F on Pt changes places with H on the B of BH3.", "about": "One reaction of two uncharged molecules in the gas. The first is a precursor for atomic layer or chemical vapour deposition, a fragment of one or the product of its earlier exchanges, and the other a co-reactant, etchant, by-product or radical that it may meet. Such reactions run where doses overlap, and are only analogues of those on a surface. The reaction was listed by rule, so the same pair may react faster in another way, and its molecules may never have been made. Each is taken as a monomer, though some, such as BH3 and many of Al's, dimerise. Formulas show which atoms are joined, and no multiple bonds.", "method": {"program": "PySCF 2.15.1, in Gaussian basis sets with density fitting. Elements beyond Kr have scalar-relativistic core potentials, and lighter ones no relativity.", "search": "The learned potential OrbMol-v2 searched each molecule's shapes, conformers and spins. It sought the path from random guesses with the bonds half made, and by drawing the free molecules together, and followed each saddle down on both sides. Isomers of one complex are taken to interconvert freely.", "structures": "The lowest few forms of each molecule and the lowest path's saddles were relaxed in ωB97X-D3(BJ), in def2-TZVP with def2-SVP on C and H. So were that path's intermediates, and the reactants' complex and the deepest one where the potential binds them by over 34 kJ/mol, in one whole spin. That functional also gave the harmonic vibrations (by finite differences), the dipoles, the Mayer bond orders and the Hirshfeld charges, whose free atoms are spherical, spin-restricted Hartree–Fock ones.", "energies": "Single points on those structures in def2-TZVPD, with no counterpoise correction. ωB97M-V is the main method, and each molecule has the spin that is lowest in it. Open shells are unrestricted, and so is a singlet saddle, pair's complex or molecule with a partly filled d shell, where ωB97X-D3(BJ) finds that lower. Those states were tested for stability only in that functional, from which the others start. The d⁰ molecules of Cr, Ru and Os were tested too, unless a doubt says otherwise, but are taken as open shells only where all four functionals prefer that by 8 kJ/mol or more, since exact exchange favours it. Other singlet molecules are restricted and untested. r²SCAN has no exact exchange, and usually puts barriers too low. Spin–orbit coupling is left out, but for the levels of free O, OH and halogen atoms, which are from separate first-order PBE0 runs in our DFT code.", "CCSD(T)": "On restricted Hartree–Fock orbitals with a frozen core, in def2-TZVPP, plus MP2's change on going to def2-QZVPP. It isn't extrapolated to a complete basis. Transition metals' outer s and p shells, and the d shells of Ga to Br and In to I, are correlated in these valence bases with no counterpoise correction, which overbinds their saddles and complexes (by up to 26 kJ/mol, or 39%, in a few tests in MP2).", "thermal_terms": "Ideal gases at 1 bar, of rigid rotors with unscaled harmonic vibrations, each in one conformer. The entropy of modes under about 100 cm⁻¹ is damped by Grimme's formula. All the methods share these terms."}, "known_errors": ["Against measurements on small molecules, ωB97M-V missed three of our five marks. Its reaction enthalpies are off by 7 kJ/mol on average (8%) in 27 cases with no transition metal, which passed, and by 20 (24%) in 14 with one, which missed. Its 16 rates of abstraction are off threefold on average, which passed. Its 12 other rates are off twentyfold, and their changes between like cases by 106%, which missed. The worst are its only two of transition metals: Ti(NMe2)4 with NH3 is ten million times too slow, for no known reason, and Fe(CO)4 with H2, which changes spin, 20,000 times too fast. Its 20 activation energies are off by 7 kJ/mol (42%), which missed. In that order CCSD(T), which lacks that Ti case, is off by 6%, 16%, elevenfold, eightfold and 21%. Four more cases have no calculated rate. Nearly all the rates are of silanes and germanes, and none is of Mo, W, Ru, Rh or Ir, nor of an exchange between centres, a silylation, an addition to an oxo or a transfer of O.", "In 47 random cases with a rate, most of them small, a separate search from other random starts gave one over ten times higher in 1 (2%), by 300,000 times, and over ten times lower in 2.", "DFT refines only the potential's lowest saddle for a stage, unless that fails. "], "molecules": {"PtF6": {"spin": "triplet", "other_spins_over_it_kJ_mol": {"singlet, as one determinant that mixes spins (⟨S²⟩ is 1.00 in ωB97M-V), so the pure spin's gap can be twice this": {"ωB97M-V": 18.5, "PW6B95-D3(BJ)": 15.6, "PBE0-D3(BJ)": 16.4, "r²SCAN-D4": 15.9}}, "reacting_bonds": ["Pt–F 1.82 Å, order 0.93"], "charges_e": ["Pt +1.05"], "dipole_D": 0.0, "symmetry_number": 24}, "BH3": {"spin": "singlet", "reacting_bonds": ["B–H 1.20 Å, order 0.98"], "charges_e": ["B +0.18"], "dipole_D": 0.0, "symmetry_number": 6}, "PtHF5": {"spin": "triplet", "other_spins_over_it_kJ_mol": {"singlet, as one determinant that mixes spins (⟨S²⟩ is 1.00 in ωB97M-V), so the pure spin's gap can be twice this": {"ωB97M-V": 7.3, "PW6B95-D3(BJ)": 27.7, "PBE0-D3(BJ)": 31.5, "r²SCAN-D4": 69.2}}, "reacting_bonds": ["Pt–H 1.54 Å, order 0.87"], "charges_e": ["Pt +0.90"], "dipole_D": 2.25, "symmetry_number": 1}, "BH2F": {"spin": "singlet", "reacting_bonds": ["B–F 1.32 Å, order 1.21"], "charges_e": ["B +0.26"], "dipole_D": 0.79, "symmetry_number": 2}}, "reaction_enthalpy_at_298_K_kJ_mol": {"ωB97M-V": -259.9, "PW6B95-D3(BJ)": -254.6, "PBE0-D3(BJ)": -248.2, "r²SCAN-D4": -224.0, "CCSD(T)": -237.2, "range": "35.9 kJ/mol, 15% of their mean size", "signs": "agree"}, "of_which_zero_point_kJ_mol": 2.7, "reaction_entropy_at_298_K_J_mol_K": 54.6, "ωB97M-V_reaction_free_energy_at_1_bar_kJ_mol": {"100 °C": -280.2, "200 °C": -285.3, "300 °C": -290.3, "400 °C": -295.2}, "paths": [{"whole_spin": "triplet", "tries": 240, "path": "None was found, which doesn't show that the reaction is slow.", "lowest_complexes_found": [{"what": "the products' complex", "enthalpy_over_the_free_reactants_at_298_K_kJ_mol": {"ωB97M-V": -304.6, "PW6B95-D3(BJ)": -296.1, "PBE0-D3(BJ)": -283.3, "r²SCAN-D4": -256.0, "range": "48.6 kJ/mol, 17% of their mean size", "signs": "agree"}, "entropy_at_298_K_J_mol_K": -110.6, "parting": ["Pt–F 3.04 Å, order 0.02", "B–H 3.99 Å, order 0.00"], "forming": ["Pt–H 1.51 Å, order 0.90", "B–F 1.41 Å, order 0.88"], "other_bonds_between_the_two": ["F–B 1.60 Å, order 0.52"], "charge_on_the_first_reactants_atoms_e": -0.05, "spin_on_them": 1.92}, {"what": "the reactants' complex", "enthalpy_over_the_free_reactants_at_298_K_kJ_mol": {"ωB97M-V": -236.3, "PW6B95-D3(BJ)": -217.8, "PBE0-D3(BJ)": -214.1, "r²SCAN-D4": -174.0, "range": "62.3 kJ/mol, 30% of their mean size", "signs": "agree"}, "entropy_at_298_K_J_mol_K": -107.5, "parting": ["Pt–F 2.11 Å, order 0.27", "B–H 1.28 Å, order 0.68"], "forming": ["Pt–H 3.20 Å, order 0.00", "B–F 1.41 Å, order 0.81"], "charge_on_the_first_reactants_atoms_e": -0.26, "spin_on_them": 1.09}]}], "doubts": ["An open 5d shell has strong spin–orbit coupling, which is left out, and can move these energies by tens of kJ/mol.", "Some of these results are doubtful; see the notes after them."], "notes_on_the_results": {"doubts": ["CCSD(T) is unsure for PtHF5, whose T1 diagnostic is 0.069.", "In ωB97X-D3(BJ) PtHF5 has a singlet form at least 264 kJ/mol lower, in which a new F–H bond has formed, so it may not last."]}, "run_times": ["search over shapes, conformers and spins, with the learned potential OrbMol-v2, 4 runs (4 to 7 atoms): 12 to 32 s each on 4 vCPUs (AMD EPYC, Intel Xeon).", "ωB97X-D3(BJ) relaxations and vibrations, and single points in four functionals, in PySCF, 2 runs (7 atoms): 4,288 to 4,591 s each on 16 vCPUs (AMD EPYC).", "ωB97X-D3(BJ) relaxations and vibrations, and single points in four functionals, in PySCF, 2 runs (4 atoms): 14 to 30 s each on 4 vCPUs (AMD EPYC).", "search for a reaction's path, with the learned potential OrbMol-v2, 2 runs (11 atoms): 277 to 453 s each on 16 vCPUs (AMD EPYC).", "ωB97X-D3(BJ) relaxation of a complex, its vibrations, and single points in four functionals, in PySCF, 2 runs (11 atoms): 1,898 to 2,734 s each on 8 vCPUs (AMD EPYC).", "CCSD(T) in a triple-zeta basis, and MP2 in that and a quadruple-zeta one, in PySCF, 2 runs (7 atoms): 3,444 to 5,432 s each on 16 vCPUs (AMD EPYC).", "CCSD(T) in a triple-zeta basis, and MP2 in that and a quadruple-zeta one, in PySCF, 2 runs (4 atoms): 5 to 11 s each on 4 vCPUs (AMD EPYC)."]}